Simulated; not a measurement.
{"material": "Fm-3m Na₂Te(110) on F-43m VFeSb(110)", "family": "junctions of semiconductors and insulators", "design": {"substrate": "VFeSb", "film": "Na2Te", "fit": 1}, "method": "One abrupt interface between two stoichiometric slabs in vacuum, at 0 K, with the film strained to the substrate. Indices are on the axes of each space group's standard setting. Each crystal was relaxed beforehand in r²SCAN+rVV10 in VASP. The learned potential PET-MAD ranked its faces and endings, and with D3 chose the arrangement, and but for magnetic metals and some other magnets set the film's thinning and inner displacements and each slab's far face, which DFT holds as they are. r²SCAN+rVV10 in our DFT code (PAW, 480 eV, dipole correction) relaxed up to 6 Å on each side of the interface, and the same atoms of each slab alone, for up to three pairs of endings. The values are those of the pair with the highest work of separation less the cost of its two cuts, which is the potential's less what the bare slabs gain in DFT. Band edges are those of the unstrained bulk crystals in HSE06, plus any spin–orbit shift from r²SCAN in VASP, lined up by the atoms' potentials in each slab's middle, and followed to the interface along any field there.", "check_against_measurements": {"summary": "The valence offsets were compared with published measurements on 103 pairs, whatever face was measured, and the conduction offsets on 40, many of them derived from measured gaps. They were 0.91 and 0.93 eV off (root mean square). Half of the valence offsets were within 0.38 eV, but 19 missed by over 1 eV, and the worst by 3.9 eV. Sorted afterwards, those with a face that is said to be made neutral by a partly filled plane, or with a warning of a field, did no better than predicting no change, and those with a gap of over 6 eV were about 1.2 eV off. The work and the dipole are unchecked. About a fifth of the library was added after this comparison: most of its magnets, ordered alloys and semimetals, every crystal of over 24 atoms, and those with Pr, Nd or a noble gas.", "properties": {"valence offset": {"bar": "missed, with a mean error in a change of 0.92 eV, against a bar of 0.35 and 1.76 for predicting no change", "least_change_taken_as_resolved": "0.95 eV"}, "conduction offset": {"bar": "missed, with a mean error in a change of 0.70 eV, against a bar of 0.35 and 1.42 for predicting no change", "least_change_taken_as_resolved": "0.95 eV"}}}, "known_limit": "Our DFT code often warns that a k-mesh, which is shifted off Γ, lacks the crystal's symmetry. For 107 bulk crystals with that warning, the HSE06 gaps were within 0.1 eV of VASP's. Its effect on the slabs is untested.", "warnings": ["Nothing tests how far the two crystals would react in time, or whether this interface could be grown. Other faces, endings or oxygen contents can give very different values."], "caution": "Some of these results are doubtful; see the notes after them.", "substrate": {"formula": "VFeSb", "space_group": "F-43m", "lattice_lengths_A": [5.738, 5.738, 5.738], "face": "(110)", "cells_in_the_ending": 1, "outer_planes_before_relaxing": "VFeSb, VFeSb at 2.0 Å", "on_the_relaxed_bare_face": "each element's outermost atom lies at a depth of 0.0 Å for Sb, 0.5 Å for Fe and 0.5 Å for V", "hse06_gap_eV": 1.44, "r2scan_rvv10_gap_without_spin_orbit_coupling_eV": 0.6, "spin_orbit_coupling_included": true, "bare_ionisation_energy_eV": 4.92, "bare_electron_affinity_eV": 3.47}, "film": {"formula": "Na2Te", "space_group": "Fm-3m", "lattice_lengths_A": [7.223, 7.223, 7.223], "face": "(110)", "cells_in_the_ending": 1, "outer_planes_before_relaxing": "Na₂Te, Na₂Te at 2.6 Å", "on_the_relaxed_bare_face": "each element's outermost atom lies at a depth of 0.0 Å for Te and 0.1 Å for Na", "note": "The lattice lengths are the unstrained crystal's, and the bare levels the strained film's.", "hse06_gap_eV": 2.72, "r2scan_rvv10_gap_without_spin_orbit_coupling_eV": 2.66, "spin_orbit_coupling_included": true, "bare_ionisation_energy_eV": 5.07, "bare_electron_affinity_eV": 2.35}, "fit": "2 cells of Na₂Te(110) on 3 of VFeSb(110), with [001] along [1-1-2], in 69.9 Å² and 147 atoms; the film is strained by −2.7% and −2.7% in the plane and +1.9% along its normal", "values": {"valence_offset_eV": -1.79, "conduction_offset_eV": -0.51, "work_of_separation_J_per_m2": 1.0, "shortest_distance_across_A": 2.59, "interface_dipole_eV": -1.63, "alignment": "staggered (type II), with the lower conduction edge in Na₂Te and the higher valence edge in VFeSb"}, "standard_errors": {}, "definitions": {"valence_offset_eV": "The film's valence edge less the substrate's.", "conduction_offset_eV": "The film's conduction edge less the substrate's.", "work_of_separation_J_per_m2": "The energy to part the interface into two relaxed slabs, with the film still strained.", "shortest_distance_across_A": "The shortest distance between an atom of the substrate and one of the film.", "interface_dipole_eV": "How far joining raises the film's levels against the substrate's, from where a common vacuum level puts them."}, "search": ["the learned potential PET-MAD, with D3's dispersion, relaxed 32 placings, and has a work of separation of 1.18 J/m² for this one", "VFeSb ends, before relaxing and in one cell of its face, in VFeSb, VFeSb at 2.0 Å", "Na₂Te ends, before relaxing and in one cell of its face, in Na₂Te, Na₂Te at 2.6 Å"], "other_endings": [], "bonding": "shortest distance across 2.59 Å (Te–Fe, the film's atom first); contacts within 1.17 times their covalent radii and 0.7 Å of both atoms' shortest: Te–Fe 2.9 per nm² at 2.59–2.67 Å, Te–V 4.3 per nm² at 2.81–2.93 Å, Na–Fe 4.3 per nm² at 2.83–3.38 Å, Na–Sb 10.0 per nm² at 3.05–3.46 Å, Na–V 4.3 per nm² at 3.12–3.32 Å", "structure": {"cell_A": [[4.058, 5.738, 0.0], [-8.115, 5.738, 0.0], [0.0, 0.0, 56.0]], "symbols": "V Fe Sb V Fe Sb V Fe Sb V Fe Sb V Fe Sb V Fe Sb V Fe Sb V Fe Sb V Fe Sb V Fe Sb V Fe Sb V Fe Sb V Fe Sb V Fe Sb V Fe Sb V Fe Sb V Fe Sb V Fe Sb V Fe Sb V Fe Sb V Fe Sb V Fe Sb V Fe Sb V Fe Sb V Fe Sb V Fe Sb V Fe Sb V Fe Sb V Fe Sb V Fe Sb V Fe Sb V Fe Sb V Fe Sb Na Na Te Na Na Te Na Na Te Na Na Te Na Na Te Na Na Te Na Na Te Na Na Te Na Na Te Na Na Te Na Na Te Na Na Te Na Na Te Na Na Te Na Na Te Na Na Te", "substrate_atoms": 99, "positions_from_the_learned_potential_A": [[-4.06, 5.59, 7.82], [-2.03, 9.94, 7.83], [-4.06, 8.42, 7.4], [-2.03, 8.59, 9.53], [-4.06, 7.09, 9.61], [-2.03, 5.71, 9.74], [-4.06, 5.7, 11.72], [-2.03, 10.01, 11.74], [-4.06, 8.56, 11.63], [-2.03, 8.61, 13.7], [-4.06, 7.17, 13.7], [-2.03, 5.74, 13.7], [-4.06, 5.74, 15.73], [-6.09, 4.3, 15.73], [-4.06, 8.61, 15.73], [-2.03, 8.61, 17.76], [-4.06, 7.17, 17.76], [-2.03, 5.74, 17.76], [-4.06, 5.74, 19.79], [-6.09, 4.3, 19.79], [-4.06, 8.61, 19.79], [-2.03, 8.61, 21.82], [-4.06, 7.17, 21.82], [-2.03, 5.74, 21.82], [-4.04, 5.72, 23.83], [-2.03, 10.01, 23.79], [-4.05, 8.58, 23.87], [-2.01, 8.56, 25.95], [-4.07, 7.09, 25.88], [-2.01, 5.7, 25.88], [-4.09, 5.59, 27.79], [-2.01, 9.95, 27.77], [-4.1, 8.47, 28.0], [-4.06, 11.33, 7.82], [2.03, 4.2, 7.83], [-0.0, 2.68, 7.4], [-6.09, 8.59, 9.53], [-0.0, 1.35, 9.61], [-6.09, 5.71, 9.74], [-4.06, 11.43, 11.72], [2.03, 4.27, 11.74], [-0.0, 2.83, 11.63], [-6.09, 8.61, 13.7], [0.0, 1.43, 13.7], [-6.09, 5.74, 13.7], [0.0, 0.0, 15.73], [2.03, 4.3, 15.73], [-0.0, 2.87, 15.73], [2.03, 2.87, 17.76], [-0.0, 1.43, 17.76], [-6.09, 5.74, 17.76], [0.0, 0.0, 19.79], [2.03, 4.3, 19.79], [-0.0, 2.87, 19.79], [2.03, 2.87, 21.82], [-0.0, 1.43, 21.82], [-6.09, 5.74, 21.82], [-4.05, 11.45, 23.8], [2.03, 4.27, 23.79], [-0.01, 2.86, 23.86], [-6.08, 8.58, 25.9], [0.01, 1.36, 25.82], [-6.09, 5.69, 25.79], [-4.06, 11.31, 27.75], [2.02, 4.3, 27.74], [0.02, 2.68, 27.93], [-0.0, 5.59, 7.82], [-2.03, 4.2, 7.83], [-0.0, 8.42, 7.4], [-2.03, 2.85, 9.53], [-0.0, 7.09, 9.61], [2.03, 5.71, 9.74], [0.0, 5.7, 11.72], [-2.03, 4.27, 11.74], [-0.0, 8.56, 11.63], [-2.03, 2.87, 13.7], [0.0, 7.17, 13.7], [2.03, 5.74, 13.7], [-0.0, 5.74, 15.73], [-2.03, 4.3, 15.73], [-4.06, 2.87, 15.73], [-2.03, 2.87, 17.76], [-0.0, 7.17, 17.76], [2.03, 5.74, 17.76], [-0.0, 5.74, 19.79], [-2.03, 4.3, 19.79], [-4.06, 2.87, 19.79], [-2.03, 2.87, 21.82], [-0.0, 7.17, 21.82], [2.03, 5.74, 21.82], [-0.01, 5.73, 23.83], [-2.04, 4.3, 23.83], [0.0, 8.59, 23.86], [-2.05, 2.86, 25.94], [0.0, 7.14, 25.86], [2.01, 5.74, 25.79], [0.03, 5.51, 27.87], [-2.03, 4.28, 27.9], [0.04, 8.39, 28.04], [-6.36, 5.55, 48.51], [-4.2, 8.61, 48.51], [2.83, 5.64, 48.6], [1.85, 4.26, 46.01], [-0.25, 1.29, 46.01], [-5.28, 7.08, 46.06], [-6.28, 5.67, 43.41], [-4.29, 8.49, 43.41], [2.83, 5.65, 43.41], [1.84, 4.23, 40.81], [-0.23, 1.32, 40.81], [-5.28, 7.08, 40.81], [-6.28, 5.67, 38.21], [-4.29, 8.49, 38.2], [2.83, 5.65, 38.2], [1.84, 4.23, 35.6], [-0.23, 1.32, 35.6], [-5.28, 7.08, 35.6], [-6.35, 5.7, 32.94], [-4.12, 8.64, 33.32], [2.78, 5.61, 32.87], [1.77, 3.53, 30.48], [2.19, 6.83, 29.96], [-6.17, 5.89, 29.77], [-2.31, 2.68, 48.51], [-0.14, 5.74, 48.51], [-1.23, 8.51, 48.6], [-2.2, 7.13, 46.01], [-4.31, 4.16, 46.01], [-1.23, 4.21, 46.06], [-2.22, 2.8, 43.41], [-0.23, 5.62, 43.41], [-1.22, 8.51, 43.41], [-2.22, 7.1, 40.81], [-4.29, 4.19, 40.81], [-1.22, 4.21, 40.81], [-2.22, 2.8, 38.21], [-0.23, 5.62, 38.2], [-1.22, 8.51, 38.2], [-2.22, 7.1, 35.6], [-4.29, 4.19, 35.6], [-1.22, 4.21, 35.6], [-2.03, 2.85, 33.03], [-0.21, 5.75, 33.15], [-1.14, 8.59, 33.04], [-2.17, 7.73, 30.2], [-3.97, 4.21, 30.69], [-1.17, 4.91, 30.39]], "relaxed_positions_A": [[-4.06, 5.59, 7.82], [-2.03, 9.94, 7.83], [-4.06, 8.42, 7.4], [-2.03, 8.59, 9.53], [-4.06, 7.09, 9.61], [-2.03, 5.71, 9.74], [-4.06, 5.7, 11.72], [-2.03, 10.01, 11.74], [-4.06, 8.56, 11.63], [-2.03, 8.61, 13.7], [-4.06, 7.17, 13.7], [-2.03, 5.74, 13.7], [-4.06, 5.74, 15.73], [-6.09, 4.3, 15.73], [-4.06, 8.61, 15.73], [-2.03, 8.61, 17.76], [-4.06, 7.17, 17.76], [-2.03, 5.74, 17.76], [-4.06, 5.74, 19.79], [-6.09, 4.3, 19.79], [-4.06, 8.61, 19.79], [-2.03, 8.61, 21.82], [-4.06, 7.17, 21.82], [-2.03, 5.74, 21.82], [-4.05, 5.73, 23.84], [-2.02, 10.03, 23.82], [-4.05, 8.58, 23.88], [-2.0, 8.6, 25.95], [-4.06, 7.12, 25.92], [-2.0, 5.75, 25.88], [-4.05, 5.65, 27.82], [-1.98, 9.99, 27.81], [-4.11, 8.59, 27.98], [-4.06, 11.33, 7.82], [2.03, 4.2, 7.83], [-0.0, 2.68, 7.4], [-6.09, 8.59, 9.53], [-0.0, 1.35, 9.61], [-6.09, 5.71, 9.74], [-4.06, 11.43, 11.72], [2.03, 4.27, 11.74], [-0.0, 2.83, 11.63], [-6.09, 8.61, 13.7], [0.0, 1.43, 13.7], [-6.09, 5.74, 13.7], [0.0, 0.0, 15.73], [2.03, 4.3, 15.73], [0.0, 2.87, 15.73], [2.03, 2.87, 17.76], [0.0, 1.43, 17.76], [-6.09, 5.74, 17.76], [0.0, 0.0, 19.79], [2.03, 4.3, 19.79], [0.0, 2.87, 19.79], [2.03, 2.87, 21.82], [0.0, 1.43, 21.82], [-6.09, 5.74, 21.82], [-4.05, 11.46, 23.82], [2.04, 4.29, 23.82], [-0.0, 2.87, 23.85], [-6.09, 8.6, 25.89], [0.02, 1.39, 25.85], [-6.08, 5.72, 25.81], [-4.08, 11.41, 27.77], [2.01, 4.4, 27.77], [0.02, 2.77, 27.91], [-0.0, 5.59, 7.82], [-2.03, 4.2, 7.83], [-0.0, 8.42, 7.4], [-2.03, 2.85, 9.53], [-0.0, 7.09, 9.61], [2.03, 5.71, 9.74], [0.0, 5.7, 11.72], [-2.03, 4.27, 11.74], [-0.0, 8.56, 11.63], [-2.03, 2.87, 13.7], [0.0, 7.17, 13.7], [2.03, 5.74, 13.7], [0.0, 5.74, 15.73], [-2.03, 4.3, 15.73], [-4.06, 2.87, 15.73], [-2.03, 2.87, 17.76], [0.0, 7.17, 17.76], [2.03, 5.74, 17.76], [0.0, 5.74, 19.79], [-2.03, 4.3, 19.79], [-4.06, 2.87, 19.79], [-2.03, 2.87, 21.82], [0.0, 7.17, 21.82], [2.03, 5.74, 21.82], [-0.01, 5.74, 23.83], [-2.03, 4.31, 23.86], [-0.0, 8.6, 23.85], [-2.05, 2.9, 25.91], [0.01, 7.18, 25.89], [2.02, 5.77, 25.79], [0.05, 5.62, 27.89], [-2.04, 4.36, 27.93], [0.07, 8.46, 28.03], [-6.39, 5.59, 48.59], [-4.22, 8.65, 48.59], [2.81, 5.69, 48.68], [1.83, 4.31, 46.09], [-0.27, 1.34, 46.09], [-5.31, 7.13, 46.14], [-6.3, 5.72, 43.49], [-4.31, 8.54, 43.49], [2.81, 5.69, 43.49], [1.81, 4.28, 40.89], [-0.25, 1.37, 40.88], [-5.31, 7.13, 40.88], [-6.3, 5.72, 38.28], [-4.31, 8.54, 38.28], [2.81, 5.69, 38.28], [1.81, 4.28, 35.68], [-0.25, 1.37, 35.68], [-5.31, 7.13, 35.68], [-6.4, 5.74, 32.92], [-4.17, 8.64, 33.29], [2.75, 5.66, 33.03], [1.74, 3.61, 30.47], [2.25, 6.93, 30.0], [-6.21, 5.92, 29.79], [-2.33, 2.72, 48.59], [-0.17, 5.79, 48.59], [-1.25, 8.56, 48.68], [-2.23, 7.17, 46.09], [-4.33, 4.21, 46.09], [-1.25, 4.26, 46.14], [-2.24, 2.85, 43.49], [-0.25, 5.67, 43.49], [-1.25, 8.56, 43.49], [-2.24, 7.15, 40.89], [-4.31, 4.23, 40.88], [-1.25, 4.26, 40.88], [-2.24, 2.85, 38.28], [-0.25, 5.67, 38.28], [-1.25, 8.56, 38.28], [-2.24, 7.15, 35.68], [-4.31, 4.23, 35.68], [-1.25, 4.26, 35.68], [-2.07, 2.9, 33.05], [-0.25, 5.78, 33.13], [-1.18, 8.63, 33.14], [-2.18, 7.72, 30.17], [-4.03, 4.2, 30.7], [-1.23, 4.9, 30.41]], "largest_force_eV_per_A": 0.048}, "notes_on_the_results": {"warnings": ["Alone, the slab of VFeSb has states deep in its gap, as a face that isn't fully reconstructed does. Its bare levels, the dipole and the work may therefore be far from a real surface's, and so may the line-up where the crystals hardly bond.", "The joined cell has next to no gap in r²SCAN, so the offsets depend on how the states there are filled.", "The joined cell has rearranged, moving an atom of Te in Na₂Te by 1.7 Å, and another search could end elsewhere."]}, "run_times": ["structure search with the learned potential PET-MAD and D3 (147 atoms): 256 s on 16 vCPUs (AMD EPYC).", "r²SCAN+rVV10 potentials and edges of a bulk crystal in our DFT code, 2 runs (3 atoms): 5 to 7 s each on 16 vCPUs (AMD EPYC, Intel Xeon).", "HSE06 band edges of a bulk crystal in our DFT code, 2 runs (3 atoms): 6 to 13 s each on 16 vCPUs (AMD EPYC).", "r²SCAN+rVV10 relaxation of a slab in our DFT code, 3 runs (48 to 147 atoms): 21 to 606 s each on 16 vCPUs (Intel Xeon).", "r²SCAN+rVV10 single point of a slab in our DFT code, 3 runs (48 to 147 atoms): 31 to 1,266 s each on 16 vCPUs (Intel Xeon)."]}